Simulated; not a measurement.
{"formula": "Ba3Sr2Ti5O15", "space_group": "C2/m", "property": "the electronic and static permittivities, Born charges and optical vibrations at Γ", "method": {"name": "the dielectric response, starting from the crystal as relaxed in PBE0", "program": "our DFT code", "run_in": "PBE0", "by_quantity": ["birefringence: PBE0, of the electrons alone, at long wavelengths; in size", "refractive index: PBE0, of the electrons alone, at long wavelengths"], "in_general": "Perturbation theory gives the electronic permittivity and, except in most magnets, the Born charges. Where it can't take the ground state's functional, another stands in. Harmonic vibrations give the ions' part. Against measurements, r²SCAN's electronic permittivity was typically 5% off (HSE06's 2%), at worst 31% high or 66% low, and the top frequency 3%. Across 120 crystals, r²SCAN's static permittivity was typically 4% off below 20, and 21% above. Our DFT code gives the electrons' response and force constants. A repeat uses VASP. Our own scripts take slopes where runs give only forces or Berry phases, impose symmetry and sum rules, find the modes, and apply Gonze and Lee's formulas.", "caveats": ["Our DFT code calculated the response to a field and the vibrations at Γ by perturbation theory in PBE0, for the relaxed crystal. The force constants come from a coarser k-mesh than usual, and are corrected by the change that r²SCAN shows between the two. The field's k-mesh was a little too coarse. So the response is corrected by two thirds of the change that r²SCAN shows from that mesh to a converged one, since HSE06's electronic permittivity changed by about that share in our tests.", "Those differ slightly, which adds to the error of any difference between the runs, and can by itself fail a check.", "The real crystal has Ba and Sr at random. This is an ordered model of it, in a supercell of five formula units, which isn't cubic."]}, "caution": "Some of these results are doubtful; see the notes after them.", "values": {"electronic_permittivity": 5.27, "static_permittivity": null, "refractive_index": 2.296, "birefringence": 0.003, "lowest_optical_vibration_at_Γ_in_cm⁻¹": -200, "highest_vibration_at_Γ_without_the_longitudinal_shift_in_cm⁻¹": 788, "highest_vibration_at_Γ_with_the_longitudinal_shift_in_cm⁻¹": 788}, "structure": {"cell": {"a": 16.723, "b": 5.579, "c": 6.833, "beta": 105.8}, "sites": [["Ba", "2a", 0, 0, 0], ["Ba", "4i", 0.4001, 0, 0.6014], ["Sr", "4i", 0.1996, 0, 0.8006], ["Ti", "2c", 0, 0, 0.5], ["Ti", "4i", 0.2011, 0, 0.2999], ["Ti", "4i", 0.3979, 0, 0.0995], ["O", "2b", 0, 0.5, 0], ["O", "4f", 0.25, 0.25, 0.5], ["O", "4i", 0.1006, 0, 0.3996], ["O", "4i", 0.2994, 0, 0.1989], ["O", "8j", 0.0522, 0.2476, 0.7002], ["O", "8j", 0.1531, 0.2504, 0.0973]], "relaxed_in": "PBE0", "starting_structure": "a guess, made by putting Sr on some of the Ba sites of a supercell of BaTiO3"}, "notes_on_the_results": {"notes": ["Our DFT code calculated the response to a field and the vibrations at Γ by perturbation theory in PBE0, for the relaxed crystal. The force constants come from a coarser k-mesh than usual, and are corrected by the change that r²SCAN shows between the two. The field's k-mesh was a little too coarse. So the response is corrected by two thirds of the change that r²SCAN shows from that mesh to a converged one, since HSE06's electronic permittivity changed by about that share in our tests. Uncorrected, its mean is 5.21.", "Electronic permittivity ε∞, with the ions held: 5.27 along b, and from 5.26 to 5.28 in the plane of a and c, with a mean of 5.27. Well below the gap and above the vibrations, the mean gives a refractive index of 2.296, and the birefringence is 0.003.", "Born charges in e, as means over directions, with their range over an element's sites: Ba +2.73, Sr +2.55, Ti +6.89 to +6.97, O −3.22 to −3.18.", "The static permittivity is too unsure to count as a result. A vibration at Γ is imaginary, at 200i cm⁻¹, so in PBE0 the crystal would distort, unless zero-point motion or heat holds it. The ions' response holds only at a minimum. Moving the atoms along the vibration at 200i cm⁻¹ would lower the space group to Cm. From the electrons and the real vibrations alone, the static permittivity would be 7.57 along b, and from 7.58 to 7.78 in the plane of a and c, with a mean of 7.65.", "Optical vibrations at Γ, without the longitudinal shift, run from 200i to 788 cm⁻¹, and number 72. Other imaginary ones lie at 199i and 198i cm⁻¹. The lowest one's kinetic energy is 56% O and 43% Ti, and the highest one's 97% O. With the field that a long polar wave brings, the polar vibrations reach 787 cm⁻¹ at most, so the highest frequency is still the 788 of one that isn't polar.", "By site, the lowest vibration's kinetic energy is 17% Ti3, 17% Ti2, 12% O3, 11% O6 and 10% O5."], "on_the_method": {"caveats": ["The static permittivity is too unsure to count as a result. A vibration at Γ is imaginary, at 200i cm⁻¹, so in PBE0 the crystal would distort, unless zero-point motion or heat holds it.", "Other imaginary ones lie at 199i and 198i cm⁻¹."]}}, "run_times": {"this_calculation": ["Our DFT code, PBE0 DFPT Γ-point phonons with their ground state (25 atoms, 15 k-points): 59 min on 16 vCPUs (AMD EPYC).", "Our DFT code, r²SCAN DFPT Γ-point phonons with their ground state, 2 runs (25 atoms): 28 s (15 k-points) and 53 s (60 k-points) on 16 vCPUs (AMD EPYC).", "Our DFT code, PBE0 single point (25 atoms, 16 k-points): 39 s on 16 vCPUs (AMD EPYC).", "Our DFT code, PBE0 DFPT permittivity and Born charges with their ground state (25 atoms, 16 k-points): 9.7 min on 16 vCPUs (AMD EPYC).", "Our DFT code, r²SCAN DFPT permittivity and Born charges with their ground state (25 atoms, 16 k-points): 52 s on 16 vCPUs (AMD EPYC).", "Our DFT code, r²SCAN DFPT permittivity and Born charges with their ground state (25 atoms, 60 k-points, further k-points of its own for the field's response): 48 s on 16 vCPUs (AMD EPYC).", "Together these used 19 vCPU-hours."]}}